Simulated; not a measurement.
{"material": "Fd-3m Ge(110) on P3₁21 Se(10-10)", "family": "junctions of semiconductors and insulators", "design": {"substrate": "Se", "film": "Ge", "fit": 1}, "method": "One abrupt interface between two stoichiometric slabs in vacuum, at 0 K, with the film strained to the substrate. Indices are on the axes of each space group's standard setting. Each crystal was relaxed beforehand in r²SCAN+rVV10 in VASP. The learned potential PET-MAD ranked its faces and endings, and with D3 chose the arrangement, and but for magnetic metals and some other magnets set the film's thinning and inner displacements and each slab's far face, which DFT holds as they are. r²SCAN+rVV10 in our DFT code (PAW, 480 eV, dipole correction) relaxed up to 6 Å on each side of the interface, and the same atoms of each slab alone, for up to three pairs of endings. The values are those of the pair with the highest work of separation less the cost of its two cuts, which is the potential's less what the bare slabs gain in DFT. Band edges are those of the unstrained bulk crystals in HSE06, plus any spin–orbit shift from r²SCAN in VASP, lined up by the atoms' potentials in each slab's middle, and followed to the interface along any field there.", "check_against_measurements": {"summary": "The valence offsets were compared with published measurements on 103 pairs, whatever face was measured, and the conduction offsets on 40, many of them derived from measured gaps. They were 0.91 and 0.93 eV off (root mean square). Half of the valence offsets were within 0.38 eV, but 19 missed by over 1 eV, and the worst by 3.9 eV. Sorted afterwards, those with a face that is said to be made neutral by a partly filled plane, or with a warning of a field, did no better than predicting no change, and those with a gap of over 6 eV were about 1.2 eV off. The work and the dipole are unchecked. About a fifth of the library was added after this comparison: most of its magnets, ordered alloys and semimetals, every crystal of over 24 atoms, and those with Pr, Nd or a noble gas.", "properties": {"valence offset": {"bar": "missed, with a mean error in a change of 0.92 eV, against a bar of 0.35 and 1.76 for predicting no change", "least_change_taken_as_resolved": "0.95 eV"}, "conduction offset": {"bar": "missed, with a mean error in a change of 0.70 eV, against a bar of 0.35 and 1.42 for predicting no change", "least_change_taken_as_resolved": "0.95 eV"}}}, "known_limit": "Our DFT code often warns that a k-mesh, which is shifted off Γ, lacks the crystal's symmetry. For 107 bulk crystals with that warning, the HSE06 gaps were within 0.1 eV of VASP's. Its effect on the slabs is untested.", "warnings": ["Nothing tests how far the two crystals would react in time, or whether this interface could be grown. Other faces, endings or oxygen contents can give very different values."], "caution": "Some of these results are doubtful; see the notes after them.", "substrate": {"formula": "Se", "space_group": "P3_121", "lattice_lengths_A": [4.312, 4.312, 5.031], "face": "(10-10)", "cells_in_the_ending": 1, "outer_planes_before_relaxing": "Se, Se at 0.9 Å, Se at 1.7 Å", "hse06_gap_eV": 1.57, "r2scan_rvv10_gap_without_spin_orbit_coupling_eV": 1.09, "spin_orbit_coupling_included": true, "bare_ionisation_energy_eV": 5.42, "bare_electron_affinity_eV": 3.84}, "film": {"formula": "Ge", "space_group": "Fd-3m", "lattice_lengths_A": [5.658, 5.658, 5.658], "face": "(110)", "cells_in_the_ending": 1, "outer_planes_before_relaxing": "Ge₂, Ge₂ at 2.0 Å", "note": "The lattice lengths are the unstrained crystal's, and the bare levels the strained film's.", "hse06_gap_eV": 0.67, "r2scan_rvv10_gap_without_spin_orbit_coupling_eV": 0.44, "spin_orbit_coupling_included": true, "bare_ionisation_energy_eV": 4.71, "bare_electron_affinity_eV": 4.04}, "fit": "4 cells of Ge(110) on 4 of Se(10-10), with [1-1-2] along [1-21-3], in 86.8 Å² and 168 atoms; the film is strained by +0.3% and −4.5% in the plane and +1.6% along its normal", "values": {"valence_offset_eV": 0.38, "conduction_offset_eV": -0.52, "work_of_separation_J_per_m2": 0.96, "shortest_distance_across_A": 2.37, "interface_dipole_eV": -0.33, "alignment": "straddling (type I), with the lower conduction edge in Ge and the higher valence edge in Ge"}, "standard_errors": {}, "definitions": {"valence_offset_eV": "The film's valence edge less the substrate's.", "conduction_offset_eV": "The film's conduction edge less the substrate's.", "work_of_separation_J_per_m2": "The energy to part the interface into two relaxed slabs, with the film still strained.", "shortest_distance_across_A": "The shortest distance between an atom of the substrate and one of the film.", "interface_dipole_eV": "How far joining raises the film's levels against the substrate's, from where a common vacuum level puts them."}, "search": ["the learned potential PET-MAD, with D3's dispersion, relaxed 32 placings, and has a work of separation of 1.02 J/m² for this one", "Se ends, before relaxing and in one cell of its face, in Se, Se at 0.9 Å, Se at 1.7 Å", "Ge ends, before relaxing and in one cell of its face, in Ge₂, Ge₂ at 2.0 Å", "the far face of Ge, away from the interface, is capped with hydrogen, which the count of atoms includes"], "other_endings": [], "bonding": "shortest distance across 2.37 Å (Ge–Se, the film's atom first); contacts within 1.17 times their covalent radii and 0.7 Å of both atoms' shortest: Ge–Se 10.4 per nm² at 2.37–2.73 Å", "structure": {"cell_A": [[4.312, 5.031, 0.0], [-8.624, 10.062, 0.0], [0.0, 0.0, 60.48]], "symbols": "Se Se Se Se Se Se Se Se Se Se Se Se Se Se Se Se Se Se Se Se Se Se Se Se Se Se Se Se Se Se Se Se Se Se Se Se Se Se Se Se Se Se Se Se Se Se Se Se Se Se Se Se Se Se Se Se Se Se Se Se Se Se Se Se Se Se Se Se Se Se Se Se Ge Ge Ge Ge Ge Ge Ge Ge Ge Ge Ge Ge Ge Ge Ge Ge Ge Ge Ge Ge Ge Ge H H Ge Ge Ge Ge Ge Ge Ge Ge Ge Ge Ge Ge Ge Ge Ge Ge Ge Ge Ge Ge Ge Ge H H Ge Ge Ge Ge Ge Ge Ge Ge Ge Ge Ge Ge Ge Ge Ge Ge Ge Ge Ge Ge Ge Ge H H Ge Ge Ge Ge Ge Ge Ge Ge Ge Ge Ge Ge Ge Ge Ge Ge Ge Ge Ge Ge Ge Ge H H", "substrate_atoms": 72, "positions_from_the_learned_potential_A": [[-1.71, 4.93, 7.9], [-3.13, 6.63, 8.68], [-1.69, 8.29, 9.59], [-3.86, 5.02, 11.78], [-0.98, 6.71, 12.62], [-3.82, 8.39, 13.47], [-1.66, 5.03, 15.51], [-3.14, 6.71, 16.36], [-1.66, 8.39, 17.21], [-3.82, 5.03, 19.24], [-0.98, 6.71, 20.09], [-3.82, 8.39, 20.94], [-1.66, 5.03, 22.98], [-3.07, 6.73, 23.82], [-1.6, 8.38, 24.64], [-3.34, 3.91, 28.21], [-2.48, 5.91, 27.35], [-5.16, 7.51, 28.94], [-1.71, 9.96, 7.9], [-3.13, 11.66, 8.68], [-6.0, 8.29, 9.59], [-3.86, 10.05, 11.78], [-5.29, 6.71, 12.62], [-3.82, 13.42, 13.47], [-1.66, 10.06, 15.51], [-3.14, 11.74, 16.36], [-5.98, 8.39, 17.21], [-3.82, 10.06, 19.24], [-5.29, 6.71, 20.09], [-3.82, 13.42, 20.94], [-1.66, 10.06, 22.98], [-3.12, 11.72, 23.92], [-6.04, 8.41, 24.7], [-4.65, 9.71, 28.03], [-1.5, 9.92, 29.7], [-4.72, 13.4, 28.24], [-6.02, 9.96, 7.9], [1.18, 1.6, 8.68], [2.62, 3.26, 9.59], [-8.17, 10.05, 11.78], [-5.29, 11.74, 12.62], [0.49, 3.35, 13.47], [-5.98, 10.06, 15.51], [1.17, 1.68, 16.36], [2.65, 3.35, 17.21], [-8.13, 10.06, 19.24], [-5.29, 11.74, 20.09], [0.49, 3.35, 20.94], [-5.98, 10.06, 22.98], [1.15, 1.66, 23.81], [2.53, 3.36, 24.7], [-8.45, 10.13, 26.84], [-6.41, 10.86, 29.08], [-0.01, 2.83, 29.29], [2.6, 4.93, 7.9], [1.18, 6.63, 8.68], [-1.69, 3.26, 9.59], [0.46, 5.02, 11.78], [-0.98, 1.68, 12.62], [0.49, 8.39, 13.47], [2.65, 5.03, 15.51], [1.17, 6.71, 16.36], [-1.66, 3.35, 17.21], [0.49, 5.03, 19.24], [-0.98, 1.68, 20.09], [0.49, 8.39, 20.94], [2.65, 5.03, 22.98], [1.26, 6.7, 23.74], [-1.54, 3.56, 24.81], [-0.46, 5.34, 26.39], [-1.3, 1.76, 27.61], [-0.19, 6.26, 29.76], [-1.33, 2.53, 51.37], [2.18, 5.31, 51.37], [0.84, 5.05, 49.36], [-1.07, 6.57, 49.36], [-1.32, 2.53, 47.33], [2.16, 5.31, 47.33], [0.83, 5.05, 45.3], [0.01, 2.8, 45.3], [-1.32, 2.53, 43.27], [2.16, 5.31, 43.27], [0.83, 5.05, 41.24], [-1.07, 6.57, 41.23], [-1.32, 2.53, 39.2], [2.16, 5.31, 39.2], [0.83, 5.05, 37.17], [0.01, 2.8, 37.17], [-1.31, 2.52, 35.15], [2.22, 5.29, 35.18], [0.81, 5.04, 33.23], [-1.07, 6.57, 33.26], [-1.49, 2.6, 31.15], [1.79, 5.45, 31.05], [-0.41, 2.82, 52.58], [1.27, 5.02, 52.58], [-2.41, 6.31, 51.37], [-3.21, 4.05, 51.37], [-0.24, 8.82, 49.36], [-2.15, 10.34, 49.36], [-2.4, 6.3, 47.33], [-3.23, 4.06, 47.33], [-0.24, 8.82, 45.3], [-1.07, 6.57, 45.3], [-2.4, 6.31, 43.27], [-3.23, 4.06, 43.27], [-0.24, 8.82, 41.24], [-2.15, 10.35, 41.23], [-2.4, 6.31, 39.2], [-3.23, 4.06, 39.2], [-0.24, 8.82, 37.17], [-1.07, 6.57, 37.17], [-2.47, 6.32, 35.2], [-3.22, 4.05, 35.13], [-0.2, 8.82, 33.06], [-2.11, 10.33, 33.24], [-2.19, 6.24, 31.15], [-3.43, 4.15, 30.77], [-1.49, 6.6, 52.58], [0.19, 8.79, 52.58], [-3.48, 10.08, 51.37], [-4.29, 7.83, 51.37], [-5.63, 7.56, 49.36], [-7.54, 9.08, 49.36], [-3.48, 10.08, 47.33], [-4.31, 7.83, 47.33], [-5.63, 7.56, 45.3], [-2.15, 10.35, 45.3], [-3.48, 10.08, 43.27], [-4.31, 7.83, 43.27], [-5.63, 7.56, 41.24], [-7.54, 9.09, 41.23], [-3.48, 10.08, 39.2], [-4.31, 7.83, 39.2], [-5.63, 7.56, 37.17], [-2.15, 10.35, 37.17], [-3.5, 10.1, 35.18], [-4.36, 7.86, 35.11], [-5.61, 7.56, 32.99], [-7.59, 9.08, 32.81], [-3.33, 10.12, 31.19], [-4.08, 7.84, 31.05], [-2.57, 10.37, 52.58], [-5.2, 7.54, 52.58], [-4.56, 13.85, 51.37], [-5.37, 11.6, 51.37], [-6.71, 11.34, 49.36], [0.01, 2.79, 49.36], [-4.56, 13.85, 47.33], [-5.38, 11.6, 47.33], [-6.71, 11.34, 45.3], [-7.54, 9.09, 45.3], [-4.56, 13.85, 43.27], [-5.38, 11.6, 43.27], [-6.71, 11.34, 41.24], [0.01, 2.8, 41.23], [-4.56, 13.85, 39.2], [-5.38, 11.6, 39.2], [-6.71, 11.34, 37.17], [-7.54, 9.09, 37.17], [-4.48, 13.85, 35.03], [-5.41, 11.62, 35.11], [-6.71, 11.32, 33.03], [-0.0, 2.79, 33.11], [-4.8, 14.0, 30.63], [-5.28, 11.64, 31.05], [-3.65, 14.14, 52.58], [-6.27, 11.31, 52.58]], "relaxed_positions_A": [[-1.71, 4.93, 7.9], [-3.13, 6.63, 8.68], [-1.69, 8.29, 9.59], [-3.86, 5.02, 11.78], [-0.98, 6.71, 12.62], [-3.82, 8.39, 13.47], [-1.66, 5.03, 15.51], [-3.14, 6.71, 16.36], [-1.66, 8.39, 17.21], [-3.82, 5.03, 19.24], [-0.98, 6.71, 20.09], [-3.82, 8.39, 20.94], [-1.66, 5.03, 22.98], [-3.11, 6.73, 23.78], [-1.62, 8.37, 24.63], [-3.36, 3.9, 28.21], [-2.53, 5.92, 27.36], [-5.19, 7.48, 28.88], [-1.71, 9.96, 7.9], [-3.13, 11.66, 8.68], [-6.0, 8.29, 9.59], [-3.86, 10.05, 11.78], [-5.29, 6.71, 12.62], [-3.82, 13.42, 13.47], [-1.66, 10.06, 15.51], [-3.14, 11.74, 16.36], [-5.98, 8.39, 17.21], [-3.82, 10.06, 19.24], [-5.29, 6.71, 20.09], [-3.82, 13.42, 20.94], [-1.66, 10.06, 22.98], [-3.12, 11.73, 23.9], [-6.01, 8.41, 24.69], [-4.67, 9.72, 28.05], [-1.52, 9.88, 29.68], [-4.68, 13.37, 28.29], [-6.02, 9.96, 7.9], [1.18, 1.6, 8.68], [2.62, 3.26, 9.59], [-8.17, 10.05, 11.78], [-5.29, 11.74, 12.62], [0.49, 3.35, 13.47], [-5.98, 10.06, 15.51], [1.17, 1.68, 16.36], [2.65, 3.35, 17.21], [-8.13, 10.06, 19.24], [-5.29, 11.74, 20.09], [0.49, 3.35, 20.94], [-5.98, 10.06, 22.98], [1.13, 1.66, 23.79], [2.51, 3.35, 24.71], [-8.46, 10.11, 26.84], [-6.45, 10.78, 29.16], [-0.0, 2.88, 29.23], [2.6, 4.93, 7.9], [1.18, 6.63, 8.68], [-1.69, 3.26, 9.59], [0.46, 5.02, 11.78], [-0.98, 1.68, 12.62], [0.49, 8.39, 13.47], [2.65, 5.03, 15.51], [1.17, 6.71, 16.36], [-1.66, 3.35, 17.21], [0.49, 5.03, 19.24], [-0.98, 1.68, 20.09], [0.49, 8.39, 20.94], [2.65, 5.03, 22.98], [1.24, 6.67, 23.74], [-1.56, 3.58, 24.84], [-0.49, 5.37, 26.42], [-1.32, 1.71, 27.6], [-0.12, 6.22, 29.75], [-1.32, 2.54, 51.34], [2.19, 5.31, 51.34], [0.85, 5.05, 49.32], [-1.07, 6.57, 49.32], [-1.32, 2.53, 47.29], [2.17, 5.32, 47.29], [0.84, 5.05, 45.26], [0.01, 2.8, 45.26], [-1.32, 2.54, 43.23], [2.17, 5.32, 43.23], [0.84, 5.05, 41.2], [-1.07, 6.58, 41.2], [-1.32, 2.54, 39.17], [2.17, 5.32, 39.17], [0.84, 5.05, 37.13], [0.01, 2.8, 37.13], [-1.31, 2.54, 35.12], [2.24, 5.31, 35.16], [0.83, 5.06, 33.23], [-1.07, 6.57, 33.24], [-1.43, 2.66, 31.13], [1.84, 5.52, 31.08], [-0.41, 2.83, 52.54], [1.28, 5.03, 52.55], [-2.4, 6.31, 51.34], [-3.2, 4.06, 51.34], [-0.23, 8.83, 49.32], [-2.14, 10.35, 49.32], [-2.39, 6.31, 47.29], [-3.22, 4.06, 47.29], [-0.24, 8.83, 45.26], [-1.07, 6.58, 45.26], [-2.4, 6.31, 43.23], [-3.22, 4.06, 43.23], [-0.24, 8.83, 41.2], [-2.15, 10.35, 41.2], [-2.4, 6.31, 39.17], [-3.22, 4.06, 39.17], [-0.24, 8.83, 37.13], [-1.07, 6.58, 37.13], [-2.47, 6.33, 35.17], [-3.22, 4.05, 35.1], [-0.21, 8.82, 33.04], [-2.13, 10.32, 33.2], [-2.18, 6.21, 31.13], [-3.43, 4.14, 30.78], [-1.49, 6.6, 52.54], [0.2, 8.8, 52.55], [-3.48, 10.09, 51.34], [-4.28, 7.83, 51.34], [-5.62, 7.57, 49.32], [-7.53, 9.09, 49.32], [-3.47, 10.08, 47.29], [-4.3, 7.83, 47.29], [-5.63, 7.57, 45.26], [-2.15, 10.35, 45.26], [-3.47, 10.08, 43.23], [-4.3, 7.84, 43.23], [-5.63, 7.57, 41.2], [-7.54, 9.09, 41.2], [-3.47, 10.08, 39.17], [-4.3, 7.84, 39.17], [-5.63, 7.57, 37.13], [-2.15, 10.35, 37.13], [-3.5, 10.09, 35.16], [-4.37, 7.86, 35.06], [-5.62, 7.54, 32.94], [-7.59, 9.09, 32.8], [-3.36, 10.09, 31.15], [-4.09, 7.8, 30.99], [-2.57, 10.38, 52.54], [-5.19, 7.54, 52.55], [-4.56, 13.86, 51.34], [-5.36, 11.6, 51.34], [-6.7, 11.34, 49.32], [0.01, 2.8, 49.32], [-4.55, 13.86, 47.29], [-5.38, 11.61, 47.29], [-6.71, 11.34, 45.26], [-7.54, 9.09, 45.26], [-4.55, 13.86, 43.23], [-5.38, 11.61, 43.23], [-6.71, 11.34, 41.2], [0.01, 2.8, 41.2], [-4.55, 13.86, 39.17], [-5.38, 11.61, 39.17], [-6.71, 11.34, 37.13], [-7.54, 9.09, 37.13], [-4.48, 13.85, 35.0], [-5.39, 11.62, 35.1], [-6.7, 11.32, 33.05], [0.02, 2.81, 33.09], [-4.84, 13.98, 30.64], [-5.28, 11.62, 31.08], [-3.64, 14.15, 52.54], [-6.27, 11.31, 52.55]], "largest_force_eV_per_A": 0.029}, "notes_on_the_results": {"warnings": ["Alone, the slab of Ge has states deep in its gap, as a face that isn't fully reconstructed does. Its bare levels, the dipole and the work may therefore be far from a real surface's, and so may the line-up where the crystals hardly bond.", "The joined cell has next to no gap in r²SCAN, so the offsets depend on how the states there are filled.", "The joined cell has rearranged, moving an atom of Se in Se by 2.9 Å, and another search could end elsewhere.", "The crystals have begun to react or mix, and the values include that. These atoms have lost at least half of their shortest bonds to their own crystal, and are bonded to the other: 2 Se of Se (from Se to Ge)."]}, "run_times": ["structure search with the learned potential PET-MAD and D3 (168 atoms): 253 s on 16 vCPUs (Intel Xeon).", "r²SCAN+rVV10 potentials and edges of a bulk crystal in our DFT code, 2 runs (2 to 3 atoms): 3 to 14 s each on 16 vCPUs (AMD EPYC, Intel Xeon).", "HSE06 band edges of a bulk crystal in our DFT code, 2 runs (2 to 3 atoms): 4 to 12 s each on 16 vCPUs (AMD EPYC).", "r²SCAN+rVV10 relaxation of a slab in our DFT code, 3 runs (72 to 168 atoms): 92 to 1,451 s each on 16 vCPUs (AMD EPYC).", "r²SCAN+rVV10 single point of a slab in our DFT code, 3 runs (72 to 168 atoms): 52 to 407 s each on 16 vCPUs (AMD EPYC)."]}